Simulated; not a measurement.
{"material": "R-3m LiCoO₂(0001) on Cmc2₁ Si₂N₂O(100)", "family": "junctions of semiconductors and insulators", "design": {"substrate": "Si2N2O", "film": "LiCoO2", "fit": 1}, "method": "One abrupt interface between two stoichiometric slabs in vacuum, at 0 K, with the film strained to the substrate. Indices are on the axes of each space group's standard setting. Each crystal was relaxed beforehand in r²SCAN+rVV10 in VASP. The learned potential PET-MAD ranked its faces and endings, and with D3 chose the arrangement, and but for magnetic metals and some other magnets set the film's thinning and inner displacements and each slab's far face, which DFT holds as they are. r²SCAN+rVV10 in our DFT code (PAW, 480 eV, dipole correction) relaxed up to 6 Å on each side of the interface, and the same atoms of each slab alone, for up to three pairs of endings. The values are those of the pair with the highest work of separation less the cost of its two cuts, which is the potential's less what the bare slabs gain in DFT. That pair's bare substrate is then looked up in a table, made once beforehand, of the slabs that this library's calculations relaxed for the same cut of that face. The lowest in the same cell and on the same k-mesh is taken, unless one on another mesh, or in a smaller cell that tiles this one, is clearly lower. Any with more paired anions is passed over. The table's slab is run as it stands, in this cell and on this k-mesh, and here it's 0.39 J/m² lower than the search's own. So the work of separation, the substrate's bare levels and the dipole are that slab's. The bare film is the search's own, and may not be its lowest. The field that carries the joined cell's band edges to the interface is still fitted with the search's own slab. Band edges are those of the unstrained bulk crystals in HSE06, plus any spin–orbit shift, lined up by the atoms' potentials in each slab's middle, and followed to the interface along any field there.", "check_against_measurements": {"summary": "The valence offsets were compared with published measurements on 103 pairs, whatever face was measured, and the conduction offsets on 40, many of them derived from measured gaps. They were 0.91 and 0.93 eV off (root mean square). Half of the valence offsets were within 0.38 eV, but 19 missed by over 1 eV, and the worst by 3.9 eV. Sorted afterwards, those with a face that is said to be made neutral by a partly filled plane, or with a warning of a field, did no better than predicting no change, and those with a gap of over 6 eV were about 1.2 eV off. The work and the dipole are unchecked. About a fifth of the library was added after this comparison: most of its magnets, ordered alloys and semimetals, every crystal of over 24 atoms, and those with Pr, Nd or a noble gas.", "properties": {"valence offset": {"bar": "missed, with a mean error in a change of 0.92 eV, against a bar of 0.35 and 1.76 for predicting no change", "least_change_taken_as_resolved": "0.95 eV"}, "conduction offset": {"bar": "missed, with a mean error in a change of 0.70 eV, against a bar of 0.35 and 1.42 for predicting no change", "least_change_taken_as_resolved": "0.95 eV"}}}, "known_limit": "Our DFT code often warns that a k-mesh, which is shifted off Γ, lacks the crystal's symmetry. For 107 bulk crystals with that warning, the HSE06 gaps were within 0.1 eV of VASP's. Its effect on the slabs is untested.", "warnings": ["LiCoO₂ is taken to have no magnetic order, and so has no spin here, whether or not r²SCAN would give it a moment.", "Nothing tests how far the two crystals would react in time, or whether this interface could be grown. Other faces, endings or oxygen contents can give very different values."], "caution": "Some of these results are doubtful; see the notes after them.", "substrate": {"formula": "Si2N2O", "space_group": "Cmc2_1", "lattice_lengths_A": [8.874, 5.489, 4.849], "face": "(100)", "cells_in_the_ending": 1, "outer_planes_before_relaxing": "O, Si₂ at 1.6 Å, N₂ at 1.9 Å, N₂ at 2.5 Å (the cut goes through a plane of O₂, and leaves it partly filled, with O)", "on_the_relaxed_bare_face": "each element's outermost atom lies at a depth of 0.0 Å for O, 1.2 Å for Si and 1.4 Å for N", "hse06_gap_eV": 6.65, "r2scan_rvv10_gap_without_spin_orbit_coupling_eV": 5.54, "spin_orbit_coupling_included": false, "bare_ionisation_energy_eV": 8.06, "bare_electron_affinity_eV": 1.41}, "film": {"formula": "LiCoO2", "space_group": "R-3m", "lattice_lengths_A": [2.803, 2.803, 13.86], "face": "(0001)", "cells_in_the_ending": 2, "outer_planes_before_relaxing": "Li, O₂ at 1.3 Å, Co₂ at 2.3 Å", "on_the_relaxed_bare_face": "each element's outermost atom lies at a depth of 0.0 Å for Li, 0.9 Å for O and 1.9 Å for Co", "note": "The lattice lengths are the unstrained crystal's, and the bare levels the strained film's.", "hse06_gap_eV": 4.24, "r2scan_rvv10_gap_without_spin_orbit_coupling_eV": 1.92, "spin_orbit_coupling_included": false, "bare_ionisation_energy_eV": 3.96, "bare_electron_affinity_eV": -0.28}, "fit": "4 cells of LiCoO₂(0001) on 1 of Si₂N₂O(100), with [1-100] along [001], in 26.6 Å² and 114 atoms; the film is strained by −0.1% and −2.1% in the plane and +0.7% along its normal", "values": {"valence_offset_eV": 1.82, "conduction_offset_eV": -0.59, "work_of_separation_J_per_m2": 0.95, "shortest_distance_across_A": 1.87, "interface_dipole_eV": -2.29, "alignment": "straddling (type I), with the lower conduction edge in LiCoO₂ and the higher valence edge in LiCoO₂"}, "standard_errors": {}, "definitions": {"valence_offset_eV": "The film's valence edge less the substrate's.", "conduction_offset_eV": "The film's conduction edge less the substrate's.", "work_of_separation_J_per_m2": "The energy to part the interface into two relaxed slabs, with the film still strained.", "shortest_distance_across_A": "The shortest distance between an atom of the substrate and one of the film.", "interface_dipole_eV": "How far joining raises the film's levels against the substrate's, from where a common vacuum level puts them."}, "search": ["the learned potential PET-MAD, with D3's dispersion, relaxed 32 placings, and has a work of separation of 1.63 J/m² for this one, against its own bare slabs", "Si₂N₂O ends, before relaxing and in one cell of its face, in O, Si₂ at 1.6 Å, N₂ at 1.9 Å, N₂ at 2.5 Å (the cut goes through a plane of O₂, and leaves it partly filled, with O)", "LiCoO₂(0001) is made neutral by a partly filled outer plane, and ends, before relaxing and in 2 cells of its face, in Li, O₂ at 1.3 Å, Co₂ at 2.3 Å"], "other_endings": [], "bonding": "shortest distance across 1.87 Å (Li–O, the film's atom first); contacts within 1.17 times their covalent radii and 0.7 Å of both atoms' shortest: Li–O 7.5 per nm² at 1.87–1.88 Å", "structure": {"cell_A": [[4.849, 0.0, 0.0], [0.0, 5.489, 0.0], [0.0, 0.0, 56.0]], "symbols": "O Si Si N N N N Si Si O O Si Si N N N N Si Si O O Si Si N N N N Si Si O O Si Si N N N N Si Si O O Si Si N N N N Si Si O Li O O Co Co O O Li Li O O Co Co O O Li Li O O Co Co O O Li Li O O Co Co O O Li Li O O Co Co O O Li Li O O Co Co O O Li Li O O Co Co O O Li Li O O Co Co O O Li", "substrate_atoms": 50, "positions_from_the_learned_potential_A": [[0.34, 1.61, 6.99], [0.06, 1.88, 8.46], [2.4, 3.49, 9.02], [3.22, 2.06, 9.03], [0.76, 3.45, 9.06], [0.75, 0.74, 9.65], [3.2, 4.84, 9.55], [2.41, 0.85, 9.95], [0.03, 4.72, 9.96], [0.22, 4.32, 11.52], [2.71, 1.15, 11.52], [4.85, 4.66, 13.09], [2.42, 0.83, 13.09], [3.17, 4.81, 13.46], [0.75, 0.68, 13.46], [0.75, 3.43, 14.03], [3.17, 2.06, 14.03], [2.42, 3.57, 14.39], [4.85, 1.91, 14.39], [0.25, 1.57, 15.96], [2.68, 3.92, 15.96], [4.85, 1.91, 17.53], [2.42, 3.57, 17.53], [3.17, 2.06, 17.89], [0.75, 3.43, 17.89], [0.75, 0.68, 18.47], [3.17, 4.81, 18.47], [2.42, 0.83, 18.83], [4.85, 4.66, 18.83], [0.25, 4.32, 20.4], [2.68, 1.17, 20.4], [4.85, 4.66, 21.97], [2.42, 0.83, 21.97], [3.17, 4.81, 22.33], [0.75, 0.68, 22.33], [0.75, 3.43, 22.91], [3.17, 2.06, 22.91], [2.42, 3.57, 23.27], [4.85, 1.91, 23.27], [0.26, 1.59, 24.86], [2.66, 3.91, 24.87], [4.82, 1.9, 26.4], [2.43, 3.52, 26.4], [3.16, 2.02, 26.79], [0.76, 3.39, 26.83], [0.76, 0.69, 27.36], [3.16, 4.78, 27.35], [2.44, 0.85, 27.87], [4.81, 4.73, 27.36], [2.62, 1.11, 29.38], [3.62, 3.88, 49.01], [0.31, 3.88, 48.06], [2.77, 5.25, 48.12], [1.93, 3.88, 47.09], [4.37, 5.26, 47.04], [3.53, 3.88, 46.03], [1.14, 5.26, 46.05], [2.75, 5.25, 44.74], [0.32, 3.88, 44.73], [4.37, 5.25, 43.43], [1.95, 3.88, 43.43], [1.13, 5.25, 42.39], [3.56, 3.88, 42.39], [2.74, 5.26, 41.36], [0.32, 3.88, 41.36], [1.94, 3.88, 40.06], [4.36, 5.26, 40.06], [3.56, 3.88, 38.77], [1.14, 5.25, 38.77], [0.32, 3.88, 37.74], [2.75, 5.25, 37.74], [1.93, 3.88, 36.7], [4.36, 5.26, 36.7], [1.13, 5.25, 35.36], [3.56, 3.88, 35.36], [2.77, 5.25, 34.11], [0.32, 3.88, 34.08], [4.37, 5.25, 33.03], [1.93, 3.88, 33.06], [1.15, 5.26, 32.08], [3.5, 3.88, 32.01], [2.67, 5.38, 30.91], [3.62, 1.14, 49.01], [0.31, 1.14, 48.06], [2.77, 2.51, 48.12], [1.93, 1.14, 47.09], [4.37, 2.51, 47.04], [3.53, 1.14, 46.03], [1.14, 2.51, 46.05], [2.75, 2.51, 44.74], [0.32, 1.14, 44.73], [4.37, 2.51, 43.43], [1.95, 1.14, 43.43], [1.13, 2.51, 42.39], [3.56, 1.14, 42.39], [2.74, 2.51, 41.36], [0.32, 1.14, 41.36], [1.94, 1.14, 40.06], [4.36, 2.51, 40.06], [3.56, 1.14, 38.77], [1.14, 2.51, 38.77], [0.32, 1.14, 37.74], [2.75, 2.51, 37.74], [1.93, 1.14, 36.7], [4.36, 2.51, 36.7], [1.13, 2.51, 35.37], [3.56, 1.14, 35.36], [2.77, 2.52, 34.11], [0.31, 1.14, 34.09], [4.37, 2.51, 33.03], [1.93, 1.14, 33.09], [1.15, 2.51, 32.08], [3.52, 1.14, 32.08], [2.69, 2.37, 30.87]], "relaxed_positions_A": [[0.34, 1.61, 6.99], [0.06, 1.88, 8.46], [2.4, 3.49, 9.02], [3.22, 2.06, 9.03], [0.76, 3.45, 9.06], [0.75, 0.74, 9.65], [3.2, 4.84, 9.55], [2.41, 0.85, 9.95], [0.03, 4.72, 9.96], [0.22, 4.32, 11.52], [2.71, 1.15, 11.52], [4.85, 4.66, 13.09], [2.42, 0.83, 13.09], [3.17, 4.81, 13.46], [0.75, 0.68, 13.46], [0.75, 3.43, 14.03], [3.17, 2.06, 14.03], [2.42, 3.57, 14.39], [4.85, 1.91, 14.39], [0.25, 1.57, 15.96], [2.68, 3.92, 15.96], [4.85, 1.91, 17.53], [2.42, 3.57, 17.53], [3.17, 2.06, 17.89], [0.75, 3.43, 17.89], [0.75, 0.68, 18.47], [3.17, 4.81, 18.47], [2.42, 0.83, 18.83], [4.85, 4.66, 18.83], [0.25, 4.32, 20.4], [2.68, 1.17, 20.4], [4.85, 4.66, 21.97], [2.42, 0.83, 21.97], [3.17, 4.81, 22.33], [0.75, 0.68, 22.33], [0.75, 3.43, 22.91], [3.17, 2.06, 22.91], [2.42, 3.57, 23.27], [4.85, 1.91, 23.27], [0.26, 1.58, 24.83], [2.66, 3.92, 24.84], [4.83, 1.88, 26.4], [2.43, 3.53, 26.4], [3.16, 2.02, 26.73], [0.75, 3.39, 26.78], [0.76, 0.65, 27.32], [3.16, 4.78, 27.34], [2.43, 0.83, 27.8], [4.83, 4.66, 27.63], [2.67, 1.13, 29.31], [3.69, 3.89, 48.84], [0.39, 3.89, 47.89], [2.85, 5.26, 47.95], [2.0, 3.89, 46.92], [4.44, 5.26, 46.87], [3.6, 3.89, 45.86], [1.21, 5.26, 45.87], [2.83, 5.26, 44.57], [0.4, 3.89, 44.56], [4.45, 5.26, 43.25], [2.02, 3.89, 43.25], [1.21, 5.26, 42.22], [3.63, 3.89, 42.22], [2.82, 5.26, 41.19], [0.39, 3.89, 41.19], [2.02, 3.89, 39.89], [4.44, 5.26, 39.89], [3.64, 3.89, 38.6], [1.21, 5.26, 38.6], [0.4, 3.89, 37.57], [2.82, 5.26, 37.57], [2.01, 3.89, 36.53], [4.43, 5.26, 36.53], [1.21, 5.26, 35.23], [3.64, 3.89, 35.22], [2.85, 5.26, 33.95], [0.41, 3.89, 33.93], [4.45, 5.26, 32.88], [2.02, 3.89, 32.91], [1.23, 5.26, 31.94], [3.6, 3.89, 31.86], [2.79, 5.39, 30.73], [3.69, 1.15, 48.84], [0.39, 1.15, 47.89], [2.85, 2.52, 47.95], [2.0, 1.14, 46.92], [4.44, 2.52, 46.87], [3.6, 1.15, 45.86], [1.21, 2.52, 45.87], [2.83, 2.52, 44.57], [0.4, 1.14, 44.56], [4.45, 2.52, 43.25], [2.02, 1.14, 43.25], [1.21, 2.52, 42.22], [3.63, 1.14, 42.22], [2.82, 2.52, 41.19], [0.39, 1.14, 41.19], [2.02, 1.14, 39.89], [4.44, 2.52, 39.89], [3.64, 1.14, 38.6], [1.21, 2.52, 38.6], [0.4, 1.14, 37.57], [2.82, 2.52, 37.57], [2.01, 1.14, 36.53], [4.43, 2.52, 36.53], [1.21, 2.52, 35.23], [3.64, 1.15, 35.22], [2.85, 2.52, 33.95], [0.4, 1.15, 33.93], [4.46, 2.52, 32.88], [2.02, 1.15, 32.93], [1.23, 2.52, 31.93], [3.62, 1.15, 31.93], [2.79, 2.38, 30.69]], "largest_force_eV_per_A": 0.079}, "notes_on_the_results": {"warnings": ["Alone, the slab of Si₂N₂O has states deep in its gap, as a face that isn't fully reconstructed does. Its bare levels, the dipole and the work may therefore be far from a real surface's, and so may the line-up where the crystals hardly bond.", "LiCoO₂'s bare levels, and so the dipole, are those of its partly filled plane, and may be far from a real surface's. So may the line-up, where the crystals hardly bond.", "The joined cell has next to no gap in r²SCAN, so the offsets depend on how the states there are filled.", "Alone, the slab of Si₂N₂O has rearranged, moving an atom of O by 1.6 Å. Its bare levels are that slab's, and the work is measured against it.", "The method joins the film to the table's slab again only where under 0.5 J/m² of work is left, so this joined cell is the search's own, and may not be the lowest. A lower one would have a higher work, and could have another line-up and dipole.", "The comparison with measurements had each search's own bare slabs and joined cell, so it doesn't test a work that is found this way."]}, "run_times": ["structure search with the learned potential PET-MAD and D3 (114 atoms): 275 s on 16 vCPUs (AMD EPYC).", "r²SCAN+rVV10 potentials and edges of a bulk crystal in our DFT code, 2 runs (4 to 10 atoms): 6 to 12 s each on 16 vCPUs (AMD EPYC).", "HSE06 band edges of a bulk crystal in our DFT code, 2 runs (4 to 10 atoms): 6 to 7 s each on 16 vCPUs (AMD EPYC).", "r²SCAN+rVV10 relaxation of a slab in our DFT code, 3 runs (50 to 114 atoms): 50 to 1,200 s each on 16 vCPUs (Intel Xeon).", "r²SCAN+rVV10 single point of a slab in our DFT code, 3 runs (50 to 114 atoms): 19 to 237 s each on 16 vCPUs (AMD EPYC, Intel Xeon).", "r²SCAN+rVV10 single point of the table's slab in our DFT code (50 atoms): 23 s on 16 vCPUs (AMD EPYC).", "HSE06 band edges of Si₂N₂O, at listed points and over the zone, in our DFT code (10 atoms): 11 s on 16 vCPUs (AMD EPYC).", "HSE06 band edges of LiCoO₂, at listed points and over the zone, in our DFT code (4 atoms): 11 s on 16 vCPUs (AMD EPYC)."]}